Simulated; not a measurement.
{"title": "Cl dissolved in TaSi₂, between its sites and at its vacancies", "series": ["Cl in silicides, at vacancies", "Cl in silicides, between the sites", "Light impurities in TaSi₂, at Si vacancies", "Light impurities in TaSi₂, at Ta vacancies", "Light impurities in TaSi₂, between the sites"], "method": "Plane-wave PAW DFT in VASP 6.6.1, in a neutral periodic cell of the ideal crystal, of fixed size, with no spin–orbit coupling. The supercells have no spin, though PBEsol tested the guest's main structures for a moment. The learned potentials PET-OMat-S 1.0 and PET-MAD-S 1.6 proposed structures and shaped the optimiser's steps, and give none of the values. r²SCAN relaxed them with quicker settings: a coarse 2×2×2 k-mesh, a smearing of 0.2 eV, a cutoff of 400 eV, and softer PAW datasets, some with fewer semicore shells. Those also gave the guest's force constants, by central differences with the host held still. Its final energies are single points at 500 eV, with the recommended or harder datasets, on a 5×4×4 mesh in the coarse mesh's density (Harris's energy), extrapolated from a smearing of 0.1 eV to none. For those each structure was given any symmetry that it had within 0.1 Å, and stretched to those datasets' lattice, which was relaxed at 800 eV. r²SCAN+rVV10, PBEsol and RPBE gave single points at those structures on the coarse mesh, stretched to each one's own lattice (for r²SCAN+rVV10 only to first order, by the pressure), and take r²SCAN's correction for the mesh and its force constants. Each relaxed its own gases and elements.", "search": "Each potential relaxed the guest from starts all over the crystal and within 2.8 Å of each vacancy, and shook the lowest forms. Forms with a neighbour of another element in the vacancy, and the guest at that neighbour's site, were also sought. r²SCAN screened the unlike low ones by single points, and relaxed the likeliest. A lower form can be missed, and the guest meets no other defect or guest. Twenty random cases were searched again, harder and from another seed but with the same potentials. They gave no lower interstitial, and one trap that was 0.04 eV lower. ", "definitions": "A solution energy is that of putting one guest atom in the crystal, in the lowest form found, and is positive where that costs energy. It's static unless it has the zero-point energies, of the guest and the gas alone. At a vacancy the guest may take the empty site or lie beside it, and the removed atom joins its own pure element (diamond-cubic Si; body-centred cubic Ta), so those energies are lower in a crystal that is poor in that element, and the sites are not for one equilibrium. A binding energy is that gained when an interstitial guest meets a vacancy that is already there. A solubility is the guests per host atom in equilibrium with 1 bar of each named gas, for an ideal gas and guests that don't meet. Above about −2 it only says how far the guest's activity must fall for the solution to be dilute, and any compound that the guest forms with the host would cap it. Values at a temperature count the guest's own harmonic vibrations and its equivalent places, but not the host's vibrations, expansion, melting or changes of phase, which can be worth a decade or two. A relaxation volume is the defect's swelling of the crystal at a fixed shape: the rise in the cell's pressure times its volume, over the bulk modulus for an even scaling of the perfect crystal. A free crystal's can differ much where the crystal is anisotropic or its atoms shift under pressure, and a small one even in sign. The strain energy is roughly what the even swelling would release, and hasn't been taken off.", "known_errors": "We found no sound measurement for this sort of guest and host, so these values are unchecked. In tests, a still finer mesh moved solution and binding energies by up to 0.07 eV (6%) in eight cases, harder datasets at 600 eV by up to 0.04 eV (1%) in six, and a self-consistent density moved five solution energies by up to 0.03 eV (1%). Seventeen metals' vacancies were within 3% of a second program's. The fine mesh's own correction can be 0.6 eV (20 to 60%), so the other methods, which borrow it, aren't wholly independent. The cell's size wasn't tested. Relaxation volumes come from the coarse mesh, and were up to 12% off for five interstitials, and probably about 20% for copper's vacancy, though one doubtful test gave 50%.", "host": {"name": "TaSi₂", "structure": "CrSi₂ type", "space_group": "P6_222 (180)", "r²SCAN lattice constants, Å": [4.782, 4.781, 6.559], "r²SCAN bulk modulus, under a uniform stretch with no relaxation, GPa": 198, "supercell": "162 sites, about 13 Å or more from their images", "formation energy, eV per atom": {"r²SCAN": -0.45, "r²SCAN+rVV10": -0.48, "PBEsol": -0.58, "RPBE": -0.45}, "r²SCAN mean Bader charges, e": {"Ta": 0.93, "Si": -0.47}}, "forms": {"as an interstitial": {"solution energy, eV": {"from Cl₂ gas": {"static": {"r²SCAN": 6.69, "r²SCAN+rVV10": 6.53, "PBEsol": 6.26, "RPBE": 6.68}, "with zero-point energies": {"r²SCAN": 6.72, "r²SCAN+rVV10": 6.57, "PBEsol": 6.3, "RPBE": 6.73}}, "from HCl, leaving H₂": {"static": {"r²SCAN": 7.66, "r²SCAN+rVV10": 7.5, "PBEsol": 7.2, "RPBE": 7.59}, "with zero-point energies": {"r²SCAN": 7.66, "r²SCAN+rVV10": 7.5, "PBEsol": 7.2, "RPBE": 7.61}}}, "agreement": "r²SCAN, r²SCAN+rVV10, PBEsol and RPBE put the static solution energy from Cl₂ gas from 6.26 to 6.69 eV, a spread of 6% of r²SCAN's value.", "log₁₀ of the solubility in this form": {"under Cl₂": {"100 °C": {"r²SCAN": -95.5, "r²SCAN+rVV10": -93.4, "PBEsol": -89.7, "RPBE": -95.3}, "400 °C": {"r²SCAN": -54.9, "r²SCAN+rVV10": -53.8, "PBEsol": -51.7, "RPBE": -54.8}, "800 °C": {"r²SCAN": -36.1, "r²SCAN+rVV10": -35.4, "PBEsol": -34.0, "RPBE": -36.0}}, "under HCl and H₂": {"100 °C": {"r²SCAN": -108.8, "r²SCAN+rVV10": -106.6, "PBEsol": -102.4, "RPBE": -107.7}, "400 °C": {"r²SCAN": -62.5, "r²SCAN+rVV10": -61.3, "PBEsol": -59.0, "RPBE": -61.9}, "800 °C": {"r²SCAN": -41.0, "r²SCAN+rVV10": -40.2, "PBEsol": -38.8, "RPBE": -40.6}}}, "r²SCAN's lowest form": {"form": "The guest lies 1.28 Å from the nearest site, which is one of Si. Sites with no atom of their own within 0.7 Å: Si (1.3 Å from the guest), Si (1.3 Å from the guest). An atom of Si (2.2 Å from the guest) lies off the sites, or shares one. An atom of Si (2.2 Å from the guest) lies off the sites, or shares one.", "guest's nearest atoms' distances, Å": {"Si": [2.2, 2.2, 2.79, 2.79, 2.8, 2.8], "Ta": [2.42, 2.42]}, "guest's Bader charge, e": -1.12, "guest's Bader volume, Å³": 15.0, "quanta of the guest's vibrations, meV": [27, 29, 47], "relaxation volume, Å³": 21.0, "strain energy of the fixed cell, eV": 0.12, "atoms around the guest (x y z from it, Å)": "Si 1.31 -0.73 -1.61; Si -1.28 0.77 1.61; Ta 1.86 -1.11 1.09; Ta -1.89 1.05 -1.09; Si -0.62 -2.50 1.07; Si -1.85 -1.79 -1.07; Si 1.81 1.82 1.11; Si 0.67 2.48 -1.11; Ta -3.05 -1.07 1.13; Ta 0.60 -3.17 -1.13; Ta 3.08 1.06 -1.11; Ta -0.62 3.19 1.11"}, "other low forms": [{"static energy over that form, eV": {"r²SCAN": 0.04, "r²SCAN+rVV10": 0.06, "PBEsol": 0.01, "RPBE": -0.01}, "in r²SCAN": {"form": "The guest lies 0.87 Å from the nearest site, which is one of Si. Site with no atom of its own within 0.7 Å: Si (0.9 Å from the guest). An atom of Si (2.2 Å from the guest) lies off the sites, or shares one.", "guest's nearest atoms' distances, Å": {"Si": [2.18, 2.57, 2.65, 2.69, 2.81], "Ta": [2.28, 2.33]}, "guest's Bader charge, e": -1.02, "guest's Bader volume, Å³": 14.7, "quanta of the guest's vibrations, meV": [31, 47, 52], "relaxation volume, Å³": 24.3, "strain energy of the fixed cell, eV": 0.16, "atoms around the guest (x y z from it, Å)": "Si 1.35 -0.85 1.48; Ta -0.87 -1.21 -1.73; Ta -2.00 1.06 0.57; Si 1.85 0.38 -1.74; Si 0.40 2.53 0.68; Si -0.82 1.94 -1.67; Si -2.09 -1.80 0.57; Ta 2.89 1.06 0.60; Ta 0.49 1.10 2.90; Ta 0.46 -3.20 0.60; Si 1.59 -2.38 -1.63; Si -1.98 -0.39 2.77"}}]}, "at the Si vacancy": {"lone vacancy's formation energy, eV": {"r²SCAN": 1.94, "r²SCAN+rVV10": 2.07, "PBEsol": 2.31, "RPBE": 1.82}, "solution energy, with the making of the vacancy, eV": {"from Cl₂ gas": {"static": {"r²SCAN": 2.87, "r²SCAN+rVV10": 2.73, "PBEsol": 2.72, "RPBE": 3.16}, "with zero-point energies": {"r²SCAN": 2.9, "r²SCAN+rVV10": 2.75, "PBEsol": 2.74, "RPBE": 3.19}}, "from HCl, leaving H₂": {"static": {"r²SCAN": 3.85, "r²SCAN+rVV10": 3.69, "PBEsol": 3.65, "RPBE": 4.07}, "with zero-point energies": {"r²SCAN": 3.84, "r²SCAN+rVV10": 3.69, "PBEsol": 3.65, "RPBE": 4.07}}}, "binding energy, eV": {"static": {"r²SCAN": 5.76, "r²SCAN+rVV10": 5.88, "PBEsol": 5.86, "RPBE": 5.34}, "with zero-point energies": {"r²SCAN": 5.76, "r²SCAN+rVV10": 5.89, "PBEsol": 5.87, "RPBE": 5.36}}, "agreement": "r²SCAN, r²SCAN+rVV10, PBEsol and RPBE put the static binding energy from 5.34 to 5.88 eV, a spread of 9% of r²SCAN's value.", "log₁₀ of the vacancies per host atom that would trap half of the guests": {"100 °C": {"r²SCAN": -78.0, "r²SCAN+rVV10": -79.7, "PBEsol": -79.3, "RPBE": -72.2}, "400 °C": {"r²SCAN": -43.2, "r²SCAN+rVV10": -44.2, "PBEsol": -43.9, "RPBE": -40.0}, "800 °C": {"r²SCAN": -27.1, "r²SCAN+rVV10": -27.7, "PBEsol": -27.6, "RPBE": -25.1}}, "in r²SCAN": {"form": "The guest is on a site of Si, 0.11 Å from its centre.", "guest's nearest atoms' distances, Å": {"Ta": [2.59, 2.59, 2.66, 2.66, 3.04], "Si": [2.71, 2.75, 2.75, 2.94, 2.94, 3.1, 3.1]}, "guest's Bader charge, e": -0.78, "guest's Bader volume, Å³": 15.5, "quanta of the guest's vibrations, meV": [27, 33, 33], "relaxation volume, Å³": 4.0, "strain energy of the fixed cell, eV": 0.0, "atoms around the guest (x y z from it, Å)": "Ta 1.33 -0.59 2.14; Ta 0.15 1.45 -2.14; Ta -2.24 1.45 0.01; Ta 0.14 -2.66 -0.01; Si -2.35 -1.36 0.00; Si -1.17 0.79 2.36; Si 0.10 -1.41 -2.36; Si 0.25 2.93 0.00; Si 2.67 -1.25 0.00; Ta 2.63 1.52 0.00; Si -2.20 0.05 -2.18; Si -1.05 -1.93 2.18; Si 2.59 0.07 -2.18; Si 1.35 2.21 2.18"}}, "at the Ta vacancy": {"lone vacancy's formation energy, eV": {"r²SCAN": 3.37, "r²SCAN+rVV10": 3.46, "PBEsol": 3.29, "RPBE": 3.0}, "solution energy, with the making of the vacancy, eV": {"from Cl₂ gas": {"static": {"r²SCAN": 5.89, "r²SCAN+rVV10": 5.76, "PBEsol": 5.3, "RPBE": 5.75}, "with zero-point energies": {"r²SCAN": 5.92, "r²SCAN+rVV10": 5.79, "PBEsol": 5.33, "RPBE": 5.78}}, "from HCl, leaving H₂": {"static": {"r²SCAN": 6.86, "r²SCAN+rVV10": 6.72, "PBEsol": 6.24, "RPBE": 6.66}, "with zero-point energies": {"r²SCAN": 6.86, "r²SCAN+rVV10": 6.72, "PBEsol": 6.24, "RPBE": 6.66}}}, "binding energy, eV": {"static": {"r²SCAN": 4.17, "r²SCAN+rVV10": 4.24, "PBEsol": 4.25, "RPBE": 3.93}, "with zero-point energies": {"r²SCAN": 4.17, "r²SCAN+rVV10": 4.24, "PBEsol": 4.25, "RPBE": 3.95}}, "agreement": "r²SCAN, r²SCAN+rVV10, PBEsol and RPBE put the static binding energy from 3.93 to 4.25 eV, a spread of 8% of r²SCAN's value.", "log₁₀ of the vacancies per host atom that would trap half of the guests": {"100 °C": {"r²SCAN": -57.1, "r²SCAN+rVV10": -58.0, "PBEsol": -58.0, "RPBE": -53.8}, "400 °C": {"r²SCAN": -31.9, "r²SCAN+rVV10": -32.4, "PBEsol": -32.4, "RPBE": -30.1}, "800 °C": {"r²SCAN": -20.2, "r²SCAN+rVV10": -20.6, "PBEsol": -20.5, "RPBE": -19.1}}, "in r²SCAN": {"form": "The guest lies 0.97 Å from the nearest site, which is one of Ta. Site with no atom of its own within 0.7 Å: Ta (1.0 Å from the guest).", "guest's nearest atoms' distances, Å": {"Si": [2.23, 2.43, 2.51, 2.54, 2.79], "Ta": [2.59]}, "guest's Bader charge, e": -0.91, "guest's Bader volume, Å³": 16.3, "quanta of the guest's vibrations, meV": [28, 31, 37], "relaxation volume, Å³": 8.0, "strain energy of the fixed cell, eV": 0.02, "atoms around the guest (x y z from it, Å)": "Si -1.88 -1.20 0.06; Si -0.25 1.12 -2.14; Si -0.23 -0.26 2.49; Si -1.65 1.90 0.27; Ta -0.27 -1.64 -1.98; Si 0.94 -2.62 0.21; Si 2.09 -0.25 -2.04; Si 1.99 1.00 2.29; Si 0.87 3.19 0.17; Si 3.20 -0.91 0.18; Si -2.63 -0.23 -2.05; Ta -0.31 2.47 2.40"}}}, "run_times": ["a perfect crystal, relaxed in r²SCAN in VASP, 4 runs (1 to 9 atoms): 60 to 698 s each on 32 vCPUs (AMD EPYC, Intel Xeon).", "a perfect crystal, relaxed in PBEsol in VASP, 3 runs (1 to 9 atoms): 35 to 310 s each on 32 vCPUs (AMD EPYC, Intel Xeon).", "a perfect crystal, relaxed in RPBE in VASP, 3 runs (1 to 9 atoms): 33 to 345 s each on 32 vCPUs (AMD EPYC, Intel Xeon).", "a perfect crystal, relaxed in r²SCAN+rVV10 in VASP, 3 runs (1 to 9 atoms): 73 to 308 s each on 32 vCPUs (AMD EPYC, Intel Xeon).", "a reference gas, relaxed in r²SCAN in VASP, with its vibrations, 3 runs (2 atoms): 197 to 272 s each on 16 vCPUs (AMD EPYC).", "a reference gas, relaxed in PBEsol in VASP, with its vibrations, 3 runs (2 atoms): 118 to 195 s each on 16 vCPUs (AMD EPYC).", "a reference gas, relaxed in RPBE in VASP, with its vibrations, 3 runs (2 atoms): 90 to 118 s each on 16 vCPUs (AMD EPYC).", "a reference gas, relaxed in r²SCAN+rVV10 in VASP, with its vibrations, 3 runs (2 atoms): 550 to 918 s each on 16 vCPUs (AMD EPYC).", "single points in r²SCAN and r²SCAN+rVV10 in VASP, with Bader charges by critic2, and r²SCAN's levels on the fine mesh, 13 runs (161 to 163 atoms): 3,279 to 12,078 s each on 32 vCPUs (AMD EPYC, Intel Xeon).", "a PBEsol single point in VASP, on the coarse mesh, 13 runs (161 to 163 atoms): 979 to 1,455 s each on 16 vCPUs (AMD EPYC, Intel Xeon).", "a RPBE single point in VASP, on the coarse mesh, 13 runs (161 to 163 atoms): 881 to 1,304 s each on 16 vCPUs (AMD EPYC, Intel Xeon).", "a search for forms and paths with the learned potential PET-OMat-S 1.0, which only proposes structures (163 atoms): 1,598 s on 8 vCPUs (AMD EPYC).", "a search for forms and paths with the learned potential PET-MAD-S 1.6, which only proposes structures (163 atoms): 1,818 s on 8 vCPUs (AMD EPYC).", "the choice of the next runs, with any further paths from the learned potential PET-OMat-S 1.0, 11 runs: 2 to 5 s each on 4 vCPUs (AMD EPYC).", "a r²SCAN single point in VASP, to screen a proposed structure, 60 runs (161 to 163 atoms): 647 to 2,314 s each on 16 vCPUs (AMD EPYC, Intel Xeon).", "a r²SCAN relaxation in VASP, with the guest's force constants, 6 runs (162 to 163 atoms): 2,819 to 6,893 s each on 32 vCPUs (AMD EPYC, Intel Xeon).", "a r²SCAN search for a saddle in VASP, with the guest's force constants and a descent to its ends, 7 runs (163 atoms): 2,689 to 38,714 s each on 32 vCPUs (AMD EPYC, Intel Xeon).", "a r²SCAN search for a saddle in VASP, from an elastic band, with the guest's force constants and a descent to its ends, 2 runs (163 atoms): 15,562 to 19,109 s each on 32 vCPUs (AMD EPYC).", "PBEsol single points in VASP, with and without spin, 4 runs (162 to 163 atoms): 2,540 to 3,051 s each on 16 vCPUs (AMD EPYC, Intel Xeon).", "a search for single sites' forms with the learned potential PET-MAD-S 1.6, which only proposes structures, 2 runs (161 atoms): 593 to 690 s each on 4 vCPUs (AMD EPYC).", "a search for single sites' forms with the learned potential PET-OMat-S 1.0, which only proposes structures, 2 runs (161 atoms): 375 to 450 s each on 4 vCPUs (AMD EPYC).", "a r²SCAN relaxation in VASP, 2 runs (161 atoms): 1,169 to 3,046 s each on 32 vCPUs (AMD EPYC).", "a search for the guest's forms at a vacancy with the learned potential PET-OMat-S 1.0, which only proposes structures, 4 runs (162 atoms): 90 to 349 s each on 8 vCPUs (AMD EPYC, Intel Xeon).", "a search for the guest's forms at a vacancy with the learned potential PET-MAD-S 1.6, which only proposes structures, 2 runs (162 atoms): 179 to 422 s each on 8 vCPUs (Intel Xeon)."]}